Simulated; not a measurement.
{"formula": "RaTi(BO3)2", "space_group": "R-3m", "property": "Bader charges", "method": {"name": "r²SCAN, with Bader's analysis of the density", "program": "our DFT code", "known_error": "In our tests on over 100 crystals, our DFT code's and VASP's mean charges of an element differed by 0.01 e in the median, and by about 0.3 e at most, in perchlorates, where our DFT code's match a calculation with all the electrons."}, "notes": ["A Bader charge is not an oxidation state: in a salt it's usually smaller, and in an alloy it also counts how the atoms share the space.", "Our own script averages the atoms' charges, and gives any maximum of the density on a bond between two like atoms of a non-metal or metalloid to those atoms.", "The values leave out spin–orbit coupling.", "The remaining notes are on the crystal's structure and ground state.", "Nearly all the compounds of Ra from which the hull is built are copies of like elements' compounds, so a missing competing phase is likelier than usual.", "The gap in r²SCAN is typically 20 to 30% too narrow, by our tests."], "values": {"mean_charges_e": {"Ra": 1.72, "Ti": 2.44, "B": 2.41, "O": -1.5}, "mean_basin_volumes_Å3": {"Ra": 26.7, "Ti": 6.7, "B": 1.6, "O": 14.5}}, "structure": {"cell": {"a": 5.093, "c": 16.492}, "sites": [["Ra", "3a", 0, 0, 0], ["Ti", "3b", 0, 0, 0.5], ["B", "6c", 0, 0, 0.2336], ["O", "18h", 0.1552, 0.8448, 0.2366]], "relaxed_in": "r²SCAN", "starting_structure": "a guess, made by putting other elements into another crystal's structure, with its cell estimated from like compounds, by learned potentials and a fit to DFT's volumes"}, "ground_state": {"method": "r²SCAN", "program": "our DFT code", "energy_above_hull_meV_per_atom": 0, "magnetic_order": "none"}, "notes_on_the_results": {"notes": ["The remaining notes are on the crystal's structure and ground state.", "The crystal's relaxation began in space group R-3 with 10 atoms in the primitive cell, and ended within 0.03 Å of the higher symmetry of space group R-3m."]}, "run_times": {"this_property": ["Our DFT code, r²SCAN single point with Bader charges (10 atoms, 320 k-points): 40 s on 4 vCPUs (Intel Xeon)."]}}